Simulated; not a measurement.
{"formula": "HfGeSe6", "space_group": "C2/m", "property": "effective masses", "method": {"name": "r²SCAN+rVV10 without spin–orbit coupling or phonons, as the bare bands' conductivity masses, averaged over each edge's carriers at 300 K", "program": "The DFT code and BoltzTraP2 26.3.1"}, "notes": ["A carrier's mass is the harmonic mean over directions.", "The distance to the next band is the least at one k-point, among the states within 0.1 eV of the edge.", "Coordinates of k are in the reciprocal axes of the conventional cell."], "caution": "Some of these results are doubtful; see the notes after them.", "structure": {"cell": {"a": 13.458, "b": 3.66, "c": 16.571, "beta": 104.13}, "sites": [["Hf", "4i", 0.2442, 0, 0.2493], ["Ge", "4i", 0.2144, 0, 0.408], ["Se", "4i", 0.1078, 0, 0.0969], ["Se", "4i", 0.1146, 0, 0.6691], ["Se", "4i", 0.1543, 0, 0.8186], ["Se", "4i", 0.3383, 0, 0.9866], ["Se", "4i", 0.3717, 0, 0.5326], ["Se", "4i", 0.4039, 0, 0.7613]], "relaxed_in": "r²SCAN+rVV10", "starting_structure": "a guess, made by putting other elements into a known structure and scaling its cell"}, "values": {"electron_mass_mₑ": 0.19, "electron_masses_by_direction_mₑ": {"at 7° from c": 0.12, "along b": 0.15, "at 7° from the normal to the bc plane": 1.1}, "electron_density_of_states_mass_mₑ": 0.25, "effective_density_of_conduction_states_at_300_K_per_cm3": 3.1e+18, "conduction_bottom_at": "zone-boundary point k = (1, 0, −0.5)", "distance_to_the_next_conduction_band_eV": 0.46, "hole_mass_mₑ": 0.49, "hole_masses_by_direction_mₑ": {"at 17° from c": 0.27, "along b": 0.46, "at 17° from the normal to the bc plane": 3.8}, "hole_density_of_states_mass_mₑ": 0.67, "effective_density_of_valence_states_at_300_K_per_cm3": 1.4e+19, "valence_top_at": "zone-boundary point k = (1, 0, −0.5)", "distance_to_the_next_valence_band_eV": 0.31}, "ground_state": {"method": "r²SCAN+rVV10", "program": "dft", "energy_above_hull_meV_per_atom": 105, "magnetic_order": "none"}, "notes_on_the_results": {"notes": ["The gap of these bands, 0.34 eV, is well under HSE06's with spin–orbit coupling, 0.65, so a light band's mass is probably too light.", "The remaining notes are on the crystal's structure and ground state.", "The crystal's relaxation moved far from the starting structure.", "In r²SCAN+rVV10, a gap as narrow as this crystal's is often half the real one, or less."], "on_the_method": {"known_error": "These bands' gap is far from HSE06's, which our tests don't cover, and a light band's mass can then be off by a factor of two or more."}}, "run_times": {"this_property": ["r²SCAN+rVV10 single point with band energies, 6 runs (16 atoms, 80 k-points): from 12 s (bands at 43 k-points) to 56 s (bands at 260 k-points) on 16 vCPUs (AMD EPYC), summing to 4.0 min.", "BoltzTraP2, band interpolation and Boltzmann transport (16 atoms, 3 bands, 712 irreducible k-points): 24 s on 4 vCPUs (AMD EPYC).", "Together these used 66 vCPU-minutes."]}}